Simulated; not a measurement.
{"series": "Adsorption of compounds of S on hydroxylated monoclinic HfO₂(-111), with 2.3 terminal OH and 2.3 bridging OH per nm²", "what_changes": "the ligands", "about": "These values are gathered from the members' own records, and the series may have further members that aren't given here. A pair of members is compared in the methods that have both. The methods disagree on it if two put it in opposite orders, each by more than any stated margin, and it's otherwise too close to tell if one is within that margin. Signs are counted likewise. A percentage is null where the mean size is within the margin. Agreement between methods doesn't show that they're right.", "quantities": [{"quantity": "adsorption energy, in eV", "methods_and_checks": ["Plane-wave PAW DFT, with one adsorbate in a periodic slab's cell. A learned potential proposed the poses, r²SCAN+rVV10 relaxed the best, and the other functionals took its lowest structure, which they relaxed again on metals and left as it was elsewhere, so another form may be lower in them. Each value is for the lowest structure found in which the adsorbate stays whole, counted from the clean slab and the free adsorbate, and is negative for binding. A member that reacted in every start, or in effect in its lowest structure, is missing. Reactions weren't searched for and no barrier was calculated, so a member with no remark on a lower product may be only metastable too. Members can also differ in their cell, as each one's coverage shows, and unlike surfaces in their slab's thickness and in how fully they're ended."], "members": [{"member": "SOCl2", "note": "0.8 per nm²; Cl bonded to the surface's Hf at 2.53 Å, hydrogen-bonded, with 1 S–Cl bond much stretched; the search also met a lower product of a reaction, at -2.65 eV in r²SCAN+rVV10; its class is unchecked against measurements; its own record has a doubt", "r²SCAN+rVV10": -1.54, "rev-vdW-DF2": -1.12, "RPBE-D3": -0.81, "HSE06-D3": -1.66, "ωB97M-V": -1.46}, {"member": "SF4", "note": "0.8 per nm²; F bonded to the surface's Hf at 2.09 Å, with 1 S–F bond much stretched; the search also met a lower product of a reaction, at -1.66 eV in r²SCAN+rVV10; its class is unchecked against measurements; its own record has a doubt", "r²SCAN+rVV10": -1.27, "rev-vdW-DF2": -1.06, "RPBE-D3": -0.88, "HSE06-D3": -1.09, "ωB97M-V": -1.16}, {"member": "SF6", "note": "0.8 per nm²; F bonded to the surface's Hf at 2.59 Å; its class is unchecked against measurements", "r²SCAN+rVV10": -0.45, "rev-vdW-DF2": -0.29, "RPBE-D3": -0.23, "HSE06-D3": -0.4, "ωB97M-V": -0.44}], "agreement": {"margin": 0.05, "all methods": {"on_each_member's_sign": {"agree": 3, "disagree": 0}, "on_each_pair's_order": {"agree": 2, "disagree": 1}}, "rev-vdW-DF2 against r²SCAN+rVV10": {"on_each_member's_sign": {"agree": 3, "disagree": 0}, "on_each_pair's_order": {"agree": 3, "disagree": 0}, "mean_difference": 0.263, "mean_absolute_difference_as_percent_of_the_mean_size": 24.2, "mean_absolute_difference_in_changes_between_members_as_percent_of_their_mean_size": 23.9}, "RPBE-D3 against r²SCAN+rVV10": {"on_each_member's_sign": {"agree": 3, "disagree": 0}, "on_each_pair's_order": {"agree": 2, "disagree": 1}, "mean_difference": 0.447, "mean_absolute_difference_as_percent_of_the_mean_size": 41.1, "mean_absolute_difference_in_changes_between_members_as_percent_of_their_mean_size": 46.8}, "HSE06-D3 against r²SCAN+rVV10": {"on_each_member's_sign": {"agree": 3, "disagree": 0}, "on_each_pair's_order": {"agree": 3, "disagree": 0}, "mean_difference": 0.0367, "mean_absolute_difference_as_percent_of_the_mean_size": 10.7, "mean_absolute_difference_in_changes_between_members_as_percent_of_their_mean_size": 27.5}, "ωB97M-V against r²SCAN+rVV10": {"on_each_member's_sign": {"agree": 3, "disagree": 0}, "on_each_pair's_order": {"agree": 3, "disagree": 0}, "mean_difference": 0.0667, "mean_absolute_difference_as_percent_of_the_mean_size": 6.1, "mean_absolute_difference_in_changes_between_members_as_percent_of_their_mean_size": 9.2}}}]}